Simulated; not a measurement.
{"formula": "Zr6Ge2B", "space_group": "P-62m", "property": "plasma frequency and Fermi velocity", "method": {"name": "r²SCAN", "program": "The DFT code and BoltzTraP2 26.3.1", "known_error": "In our tests on 28 metals, its plasma frequencies missed the measured ones by 13% in the median and were mostly too high, most of all in the magnets Fe and FeSn, at 1.7 and 2.6 times the measured."}, "notes": ["BoltzTraP2 interpolated the bands from 120 irreducible k-points. The sums over the Fermi surface are at 300 K, without spin–orbit coupling. The plasma frequency is Drude's, unscreened. All electrons are taken to have one mean free path λ, which isn't calculated. Correlations that make electrons heavier are left out."], "values": {"plasma_frequency_eV": 2.75, "rms_fermi_velocity_1e5_m_per_s": 2.76, "resistivity_times_mean_free_path_1e-16_ohm_m2": 20.2, "lowest_plasma_frequency_eV": 1.98, "highest_plasma_frequency_eV": 3.86, "resistivity_times_mean_free_path_along_best_axis_1e-16_ohm_m2": 11.3, "resistivity_times_mean_free_path_along_worst_axis_1e-16_ohm_m2": 33.3}, "structure": {"cell": {"a": 7.384, "c": 3.638}, "sites": [["Zr", "3f", 0.2382, 0, 0], ["Zr", "3g", 0.5956, 0, 0.5], ["Ge", "2c", "1/3", "2/3", 0], ["B", "1b", 0, 0, 0.5]], "relaxed_in": "r²SCAN", "starting_structure": "a guess, made by putting other elements into another crystal's structure, and relaxing or resizing it with learned potentials"}, "ground_state": {"method": "r²SCAN", "program": "dft", "energy_above_hull_meV_per_atom": 39, "magnetic_order": "none"}, "notes_on_the_results": {"notes": ["The plasma frequency is 1.98 eV in the ab plane and 3.86 along c, with a root mean square of 2.75. On their own k-mesh, these sums have 0.73 states per eV and atom at the Fermi level.", "The resistivity times λ is 33.3 × 10⁻¹⁶ Ω m² in the ab plane and 11.3 along c, with a harmonic mean of 20.2."]}, "run_times": {"this_property": ["r²SCAN single point with band energies, 2 runs (9 atoms, 297 k-points): 18 s (bands at 56 k-points) and 25 s (bands at 120 k-points) on 4 vCPUs (AMD EPYC).", "r²SCAN single point with band energies (9 atoms, 297 k-points, bands at 320 k-points): 18 s on 16 vCPUs (AMD EPYC).", "BoltzTraP2, band interpolation and Boltzmann transport, 2 runs (9 atoms, 6 bands): 4 s (56 irreducible k-points) and 4 s (120 irreducible k-points) on 4 vCPUs (AMD EPYC).", "Together these used 8.2 vCPU-minutes."]}}